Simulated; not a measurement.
{"material": "I4/m Nb₅Te₄(110) on I-42d AgGaTe₂(110)", "family": "metals on semiconductors and insulators", "design": {"substrate": "AgGaTe2", "film": "Nb5Te4", "fit": 1}, "method": "One abrupt interface between two stoichiometric slabs in vacuum, at 0 K, with the film strained to the substrate. Indices are on the axes of each space group's standard setting. Each crystal was relaxed beforehand in r²SCAN+rVV10 in VASP. The learned potential PET-MAD ranked its faces and endings, and with D3 chose the arrangement, and but for magnetic metals and some other magnets set the film's thinning and inner displacements and each slab's far face, which DFT holds as they are. r²SCAN+rVV10 in our DFT code (PAW, 480 eV, dipole correction) relaxed up to 6 Å on each side of the interface, and the same atoms of each slab alone, for up to three pairs of endings. The values are those of the pair with the highest work of separation less the cost of its two cuts, which is the potential's less what the bare slabs gain in DFT. Band edges are those of the unstrained bulk crystals in HSE06, plus any spin–orbit shift from r²SCAN in VASP, lined up by the atoms' potentials in each slab's middle, and followed to the interface along any field there.", "check_against_measurements": {"summary": "The barriers were compared with published measurements on 249 pairs, whatever face was measured and with a pair's two barriers related by its measured gap, and were 0.45 eV off for electrons and 0.53 for holes (root mean square), with the largest misses on wide gaps. Their differences between two substrates under one metal beat predicting none, though for electrons only narrowly without the gaps of over 5 eV, but those between two metals on one substrate didn't: they were 0.44 eV off against 0.38, though 70% of those measured at 0.2 eV or more had the right sign. The works were compared with those of 62 pairs, mostly from liquid drops on ceramics or glass and then raised by 28% (the median by which the solid metals' calculated surface energies exceed their liquids' measured surface tensions), and were 0.76 J/m² too high on average, most of all on nitrides, SiC and diamond, and their differences were worse than predicting none (1.04 against 0.54 J/m²). The dipole is unchecked. Where two metals' barriers were calculated to differ by 0.65 eV or more, the measured difference was typically a third of that, so a ranking of metals is the calculation's, and may not hold in real contacts. The 25 electron barriers that were calculated at 0.6 eV or less, with 1.5 eV or more for holes, were 0.5 eV too low on average. About a fifth of the library was added after this comparison: most of its magnets, ordered alloys and semimetals, every crystal of over 24 atoms, and those with Pr, Nd or a noble gas. Eleven electron barriers with those metals, seven of them Cr's, were then 0.77 eV off, or 0.43 without Cr on BN, which was 2.2 eV too low. Three more were stopped unfinished.", "properties": {"electron barrier": {"bar": "missed, with an error in a change of substrate of 0.63 eV, against a bar of 0.40 and 1.31 for predicting no change", "least_change_taken_as_resolved": "0.65 eV"}, "hole barrier": {"bar": "missed, with an error in a change of substrate of 0.80 eV, against a bar of 0.40 and 1.71 for predicting no change", "least_change_taken_as_resolved": "0.8 eV"}}, "failed": {"a barrier's change between two metals on one substrate": "an error of 0.44 eV, against a bar of 0.40 and 0.38 for predicting no change", "work of separation": "an error in a change of 1.04 J/m², against a bar of 0.45 and 0.54 for predicting no change"}}, "known_limit": "Against measurements of liquid metals on crystals with a gap, this method's works of separation did worse than predicting no change. They are those of ideal, clean faces, and can be many times the measured ones, above all on diamond, SiC and nitrides. Our DFT code often warns that a k-mesh, which is shifted off Γ, lacks the crystal's symmetry. For 107 bulk crystals with that warning, the HSE06 gaps were within 0.1 eV of VASP's. Its effect on the slabs is untested.", "warnings": ["Nothing tests how far the two crystals would react in time, or whether this interface could be grown. Other faces, endings or oxygen contents can give very different values."], "caution": "Some of these results are doubtful; see the notes after them.", "substrate": {"formula": "AgGaTe2", "space_group": "I-42d", "lattice_lengths_A": [6.32, 6.32, 12.068], "face": "(110)", "cells_in_the_ending": 1, "outer_planes_before_relaxing": "AgGaTe₂, AgGaTe₂ at 2.3 Å", "on_the_relaxed_bare_face": "each element's outermost atom lies at a depth of 0.0 Å for Te, 1.2 Å for Ga and 1.2 Å for Ag", "hse06_gap_eV": 1.06, "r2scan_rvv10_gap_without_spin_orbit_coupling_eV": 0.77, "spin_orbit_coupling_included": true, "bare_ionisation_energy_eV": 5.2, "bare_electron_affinity_eV": 4.14}, "film": {"formula": "Nb5Te4", "space_group": "I4/m", "lattice_lengths_A": [10.336, 10.336, 3.685], "face": "(110)", "cells_in_the_ending": 1, "outer_planes_before_relaxing": "NbTe, Te at 0.9 Å, Nb at 2.0 Å, Nb at 2.5 Å", "on_the_relaxed_bare_face": "each element's outermost atom lies at a depth of 0.0 Å for Te and 1.0 Å for Nb", "note": "The lattice lengths are the unstrained crystal's, and the bare levels the strained film's.", "bare_work_function_eV": 4.05}, "fit": "2 cells of Nb₅Te₄(110) on 1 of AgGaTe₂(110), with [1-11] along [1-11], in 53.9 Å² and 76 atoms; the film is strained by +2.9% and −2.7% in the plane and +0.1% along its normal", "values": {"electron_barrier_eV": 1.0, "hole_barrier_eV": 0.06, "work_of_separation_J_per_m2": 0.62, "shortest_distance_across_A": 2.77, "interface_dipole_eV": -1.09}, "standard_errors": {"electron_barrier_eV": 0.2, "hole_barrier_eV": 0.2, "interface_dipole_eV": 0.2}, "definitions": {"electron_barrier_eV": "The substrate's conduction edge less the Fermi level.", "hole_barrier_eV": "The Fermi level less the substrate's valence edge.", "work_of_separation_J_per_m2": "The energy to part the interface into two relaxed slabs, with the film still strained.", "shortest_distance_across_A": "The shortest distance between an atom of the substrate and one of the film.", "interface_dipole_eV": "How far joining raises the film's levels against the substrate's, from where a common vacuum level puts them.", "standard_errors": "Rough allowances for tied endings, a field in a slab, charge in r²SCAN's bands or a semimetal's gap on the k-mesh. They aren't statistical, and leave out the method's own error."}, "search": ["the learned potential PET-MAD, with D3's dispersion, relaxed 32 placings, and has a work of separation of 0.71 J/m² for this one", "AgGaTe₂ ends, before relaxing and in one cell of its face, in AgGaTe₂, AgGaTe₂ at 2.3 Å", "Nb₅Te₄ ends, before relaxing and in one cell of its face, in NbTe, Te at 0.9 Å, Nb at 2.0 Å, Nb at 2.5 Å"], "other_endings": [], "bonding": "shortest distance across 2.77 Å (Nb–Ga, the film's atom first); contacts within 1.17 times their covalent radii and 0.7 Å of both atoms' shortest: Nb–Ga 1.9 per nm² at 2.77 Å, Nb–Te 1.9 per nm² at 2.79 Å, Te–Ag 1.9 per nm² at 3.27 Å", "structure": {"cell_A": [[7.508, 0.0, 0.0], [-2.189, 7.182, 0.0], [0.0, 0.0, 50.4]], "symbols": "Te Ag Ga Te Te Ag Ga Te Te Ag Ga Te Te Ag Ga Te Te Ag Ga Te Te Ag Ga Te Te Ag Ga Te Te Ag Ga Te Te Ag Ga Te Te Ag Ga Te Te Nb Te Nb Nb Nb Te Nb Te Te Nb Te Nb Nb Nb Te Nb Te Te Nb Te Nb Nb Nb Te Nb Te Te Nb Te Nb Nb Nb Te Nb Te", "substrate_atoms": 40, "positions_from_the_learned_potential_A": [[-1.16, 6.2, 7.42], [3.17, 0.16, 8.65], [6.06, 3.99, 8.57], [3.78, 2.85, 8.03], [0.12, 2.63, 10.15], [-1.96, 6.93, 9.98], [2.58, 3.6, 10.24], [2.8, 6.22, 10.35], [3.82, 2.63, 12.37], [-1.09, 3.59, 12.45], [3.75, 0.0, 12.45], [-0.93, 6.35, 12.53], [2.82, 6.35, 14.6], [2.66, 3.59, 14.68], [7.51, 0.0, 14.68], [0.07, 2.63, 14.76], [-1.02, 6.22, 16.84], [3.75, -0.0, 16.92], [-1.09, 3.59, 16.92], [3.92, 2.76, 17.0], [0.16, 2.76, 19.07], [-0.0, 0.0, 19.15], [2.66, 3.59, 19.15], [2.73, 6.22, 19.23], [3.82, 2.63, 21.31], [-1.09, 3.59, 21.39], [3.75, 0.0, 21.39], [-0.93, 6.35, 21.46], [2.83, 6.36, 23.55], [2.7, 3.58, 23.68], [0.01, 0.01, 23.63], [0.1, 2.64, 23.66], [-0.96, 6.25, 25.76], [3.78, 0.25, 25.77], [-1.04, 3.6, 25.84], [3.94, 2.95, 26.06], [0.31, 2.7, 27.87], [6.94, 0.04, 27.62], [2.84, 3.6, 28.47], [2.26, 6.25, 28.21], [1.21, 6.4, 42.98], [3.68, 5.16, 42.28], [7.32, 0.36, 42.14], [2.26, 0.85, 40.85], [2.74, 6.84, 40.33], [5.41, 5.66, 39.95], [0.37, 6.17, 38.71], [3.98, 1.33, 38.18], [6.56, 0.13, 37.88], [2.83, 1.05, 35.66], [3.23, 7.02, 35.35], [5.73, 5.79, 34.84], [0.66, 6.36, 33.59], [3.34, 5.17, 33.2], [7.18, 0.24, 32.64], [2.16, 0.85, 31.34], [2.47, 6.64, 31.03], [5.06, 5.58, 30.45], [2.3, 2.81, 42.98], [4.78, 1.57, 42.28], [6.23, 3.95, 42.14], [1.17, 4.44, 40.85], [3.83, 3.25, 40.33], [6.51, 2.07, 39.95], [1.47, 2.57, 38.71], [2.89, 4.93, 38.18], [5.47, 3.72, 37.88], [1.74, 4.64, 35.66], [4.33, 3.43, 35.35], [6.82, 2.18, 34.74], [1.86, 2.65, 33.59], [4.46, 1.43, 33.18], [5.93, 3.97, 32.67], [0.92, 4.41, 31.5], [3.48, 3.35, 31.13], [5.91, 1.94, 30.67]], "relaxed_positions_A": [[-1.16, 6.2, 7.42], [3.17, 0.16, 8.65], [6.06, 3.99, 8.57], [3.78, 2.85, 8.03], [0.12, 2.63, 10.15], [-1.96, 6.93, 9.98], [2.58, 3.6, 10.24], [2.8, 6.22, 10.35], [3.82, 2.63, 12.37], [-1.09, 3.59, 12.45], [3.75, 0.0, 12.45], [-0.93, 6.35, 12.53], [2.82, 6.35, 14.6], [2.66, 3.59, 14.68], [7.51, 0.0, 14.68], [0.07, 2.63, 14.76], [-1.02, 6.22, 16.84], [3.75, 0.0, 16.92], [-1.09, 3.59, 16.92], [3.92, 2.76, 17.0], [0.16, 2.76, 19.07], [0.0, 0.0, 19.15], [2.66, 3.59, 19.15], [2.73, 6.22, 19.23], [3.82, 2.63, 21.31], [-1.09, 3.59, 21.39], [3.75, 0.0, 21.39], [-0.93, 6.35, 21.46], [2.83, 6.34, 23.53], [2.67, 3.55, 23.65], [0.0, 0.01, 23.61], [0.05, 2.64, 23.71], [-1.0, 6.25, 25.74], [3.78, 0.23, 25.73], [-1.11, 3.59, 25.88], [3.88, 2.94, 26.06], [0.22, 2.74, 27.96], [6.88, 0.1, 27.53], [2.85, 3.58, 28.49], [2.21, 6.27, 28.22], [1.24, 6.39, 43.02], [3.71, 5.15, 42.32], [7.35, 0.34, 42.19], [2.29, 0.83, 40.89], [2.76, 6.82, 40.38], [5.44, 5.64, 39.99], [0.4, 6.15, 38.75], [4.01, 1.32, 38.23], [6.59, 0.11, 37.92], [2.86, 1.03, 35.7], [3.26, 7.01, 35.4], [5.75, 5.78, 34.88], [0.63, 6.4, 33.6], [3.32, 5.16, 33.26], [7.28, 0.06, 32.56], [2.22, 0.82, 31.3], [2.59, 6.57, 30.98], [5.15, 5.53, 30.25], [2.33, 2.79, 43.02], [4.81, 1.55, 42.32], [6.26, 3.93, 42.19], [1.2, 4.43, 40.89], [3.86, 3.23, 40.38], [6.53, 2.05, 39.99], [1.5, 2.56, 38.75], [2.92, 4.91, 38.23], [5.5, 3.7, 37.92], [1.77, 4.62, 35.7], [4.36, 3.42, 35.4], [6.84, 2.14, 34.6], [1.93, 2.58, 33.59], [4.48, 1.39, 33.18], [5.85, 4.1, 32.63], [0.95, 4.4, 31.55], [3.55, 3.37, 31.15], [5.95, 1.91, 30.71]], "largest_force_eV_per_A": 0.033}, "notes_on_the_results": {"warnings": ["The Fermi level has reached r²SCAN's own valence band, whose carriers hold it back, so the barriers are less sure. The edges are read just behind the relaxed atoms."]}, "run_times": ["structure search with the learned potential PET-MAD and D3 (76 atoms): 175 s on 16 vCPUs (AMD EPYC).", "r²SCAN+rVV10 potentials and edges of a bulk crystal in our DFT code (8 atoms): 8 s on 16 vCPUs (AMD EPYC).", "HSE06 band edges of a bulk crystal in our DFT code (8 atoms): 13 s on 16 vCPUs (AMD EPYC).", "r²SCAN+rVV10 relaxation of a slab in our DFT code, 3 runs (36 to 76 atoms): 42 to 118 s each on 16 vCPUs (Intel Xeon).", "r²SCAN+rVV10 single point of a slab in our DFT code, 3 runs (36 to 76 atoms): 54 to 231 s each on 16 vCPUs (Intel Xeon)."]}